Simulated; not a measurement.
{"formula": "Hf3Ti2In3", "space_group": "P6_3/mcm", "property": "magnetic ground state among collinear orders", "method": {"name": "r²SCAN", "program": "dft", "known_error": "On metals with no moment on V to Ni or in an f shell in our tests, it told rightly whether a magnet has a net moment or is an antiferromagnet in 4 of 7, gave moments to 7 of 18 that have no magnetic order, and made weak magnets' moments several times too large. Its competing phases and elements may have used any of our builds. Put on one zero, their energies agreed within 0.13 meV per atom in nine of ten, but about one magnetic run in fifty ended in another state."}, "notes": ["The moments are spins alone, and a site's is that within a sphere whose radius is about 0.4 of its atom's shortest bond.", "The values with spin–orbit coupling rest on a further run, with no atom moved and the spins started along c. All the others leave it out.", "r²SCAN can give a metal moments that are too large, or that the real one lacks, and can choose the wrong order."], "caution": "Some of these results are doubtful; see the notes after them.", "values": {"magnetic_order": "antiferromagnetic", "kind_of_order_is_decided_in_this_method": false, "net_moment_μB_per_formula_unit": 0.0, "site_moments_μB": {"Hf": [0.03, -0.03, 0.0], "Ti": [0.7, -0.7]}, "with_spin_orbit": {"sizes_of_spin_moments_μB": {"Ti": 0.71}}, "without_it_on_the_same_k_points": {"sizes_of_spin_moments_μB": {"Ti": 0.71}}, "list_of_orders": [{"order": "the ground state's order (spins opposed in none of the Ti–Ti pairs at 2.81 Å and 1/3 at 4.77 Å)", "energy_meV_per_magnetic_atom": -0.4}, {"order": "parallel spins", "energy_meV_per_magnetic_atom": 0}, {"order": "spins opposed in none of the Ti–Ti pairs at 2.81 Å and 2/3 at 4.77 Å", "energy_meV_per_magnetic_atom": 1.6}, {"order": "spins opposed in none of the Ti–Ti pairs at 2.81 Å and all at 4.77 Å", "energy_meV_per_magnetic_atom": 3.4}]}, "structure": {"cell": {"a": 8.27, "c": 5.609}, "sites": [["Hf", "6g", 0.2316, 0, 0.25], ["Ti", "4d", "1/3", "2/3", 0], ["In", "6g", 0.5966, 0, 0.25]], "relaxed_in": "r²SCAN", "starting_structure": "a guess, made by putting other elements into another crystal's structure, and relaxing or resizing it with learned potentials"}, "ground_state": {"method": "r²SCAN", "program": "dft", "energy_above_hull_meV_per_atom": 0}, "notes_on_the_results": {"notes": ["By their coarse meshes of k-points, the list's energies can be several meV off.", "The magnetic order is undecided, since the lowest states are too close to rank with confidence. One of them has a net moment of 1.9 μB per formula unit, and the values are for another. Spins are parallel out to 2.80 Å, and opposed in 1/3 of the Ti–Ti pairs at 4.77 Å and in 1/3 at 5.54 Å. The spins form (100) layers 2.4 to 4.8 Å apart, two up and two down.", "This is the lowest state found from 14 collinear starts. The list's distances and energies, per Ti, are from rougher runs with fewer k-points, on the structure relaxed from parallel spins. With the two compared states relaxed and with the full k-points, this state lies 0.4 meV per Ti below parallel spins. The list leaves out further states, from +25 up."]}}